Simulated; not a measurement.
{"series": "Fe in silicides, on a non-metal's site", "what_changes": "the host", "about": "These values are gathered from the members' own records, and the series may have further members that aren't given here. A pair of members is compared in the methods that have both. The methods disagree on it if two put it in opposite orders, each by more than any stated margin, and it's otherwise too close to tell if one is within that margin. Signs are counted likewise. A percentage is null where the mean size is within the margin. Agreement between methods doesn't show that they're right.", "quantities": [{"quantity": "the solution energy from the guest's element, with the replaced atom going to its own pure element, in eV", "methods_and_checks": [{"for": ["C49 TiSi₂ (Si site)", "TiSi (Si site)", "TiSi₂ (Si site)", "Ti₅Si₃ (Si site)", "CoSi₂ (Si site)", "NiSi (Si site)", "NiSi₂ (Si site)", "Ni₂Si (Si site)", "Ni₃Si (Si site)", "ZrSi₂ (Si site)", "NbSi₂ (Si site)", "MoSi₂ (Si site)", "Mo₃Si (Si site)", "CsCl-type RuSi (Si site)", "RhSi (Si site)", "Pd₂Si (Si site)", "TaSi₂ (Si site)", "WSi₂ (Si site)", "IrSi (Si site)"], "about": "Calculated in the DFT code at 0 K, at r²SCAN's structures, which began from a learned potential's search. The other methods are single points. These solution energies haven't been checked against measurements."}, {"for": ["VSi₂ (Si site)", "CoSi (Si site)"], "about": "The other methods are single points. These solution energies haven't been checked against measurements."}], "members": [{"member": "C49 TiSi₂ (Si site)", "r²SCAN": 0.46, "PBEsol": 0.81, "RPBE": 0.46, "optB86b-vdW": 0.63}, {"member": "TiSi (Si site)", "r²SCAN": 1.79, "PBEsol": 1.67, "RPBE": 1.45, "optB86b-vdW": 1.5}, {"member": "TiSi₂ (Si site)", "r²SCAN": 1.49, "PBEsol": 1.72, "RPBE": 1.36, "optB86b-vdW": 1.48}, {"member": "Ti₅Si₃ (Si site)", "r²SCAN": 2.62, "PBEsol": 2.37, "RPBE": 2.19, "optB86b-vdW": 2.2}, {"member": "VSi₂ (Si site)"}, {"member": "CoSi (Si site)"}, {"member": "CoSi₂ (Si site)", "r²SCAN": 1.01, "PBEsol": 1.1, "RPBE": 0.82, "optB86b-vdW": 0.87}, {"member": "NiSi (Si site)", "r²SCAN": 1.54, "PBEsol": 2.02, "RPBE": 1.55, "optB86b-vdW": 1.74}, {"member": "NiSi₂ (Si site)", "r²SCAN": -0.1, "PBEsol": 0.3, "RPBE": 0.22, "optB86b-vdW": 0.21}, {"member": "Ni₂Si (Si site)", "r²SCAN": 1.58, "PBEsol": 1.98, "RPBE": 1.56, "optB86b-vdW": 1.69}, {"member": "Ni₃Si (Si site)", "r²SCAN": 1.64, "PBEsol": 2.24, "RPBE": 1.73, "optB86b-vdW": 1.9}, {"member": "ZrSi₂ (Si site)", "r²SCAN": 0.9, "PBEsol": 1.24, "RPBE": 0.91, "optB86b-vdW": 1.1}, {"member": "NbSi₂ (Si site)", "r²SCAN": 1.48, "PBEsol": 1.76, "RPBE": 1.41, "optB86b-vdW": 1.53}, {"member": "MoSi₂ (Si site)", "note": "Its own record lists a doubt.", "r²SCAN": 1.85, "PBEsol": 2.28, "RPBE": 1.86, "optB86b-vdW": 2.0}, {"member": "Mo₃Si (Si site)", "r²SCAN": 1.66, "PBEsol": 1.76, "RPBE": 1.49, "optB86b-vdW": 1.53}, {"member": "CsCl-type RuSi (Si site)", "r²SCAN": 0.61, "PBEsol": 1.3, "RPBE": 0.9, "optB86b-vdW": 1.02}, {"member": "RhSi (Si site)", "r²SCAN": 2.57, "PBEsol": 3.05, "RPBE": 2.57, "optB86b-vdW": 2.75}, {"member": "Pd₂Si (Si site)", "r²SCAN": 1.9, "PBEsol": 2.55, "RPBE": 1.93, "optB86b-vdW": 2.19}, {"member": "TaSi₂ (Si site)", "r²SCAN": 1.14, "PBEsol": 1.36, "RPBE": 1.02, "optB86b-vdW": 1.14}, {"member": "WSi₂ (Si site)", "note": "Its own record lists a doubt.", "r²SCAN": 1.6, "PBEsol": 1.97, "RPBE": 1.55, "optB86b-vdW": 1.7}, {"member": "IrSi (Si site)", "r²SCAN": 2.36, "PBEsol": 2.8, "RPBE": 2.37, "optB86b-vdW": 2.52}]}]}